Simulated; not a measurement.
{"material": "Cmcm VB(010) on P4/nmm BaHfN₂(001)", "family": "metals on semiconductors and insulators", "design": {"substrate": "BaHfN2", "film": "VB", "fit": 1}, "method": "One abrupt interface between two stoichiometric slabs in vacuum, at 0 K, with the film strained to the substrate. Indices are on the axes of each space group's standard setting. Each crystal was relaxed beforehand in r²SCAN+rVV10 in VASP. The learned potential PET-MAD ranked its faces and endings, and with D3 chose the arrangement, and but for magnetic metals and some other magnets set the film's thinning and inner displacements and each slab's far face, which DFT holds as they are. r²SCAN+rVV10 in our DFT code (PAW, 480 eV, dipole correction) relaxed up to 6 Å on each side of the interface, and the same atoms of each slab alone, for up to three pairs of endings. The values are those of the pair with the highest work of separation less the cost of its two cuts, which is the potential's less what the bare slabs gain in DFT. Band edges are those of the unstrained bulk crystals in HSE06, plus any spin–orbit shift from r²SCAN in VASP, lined up by the atoms' potentials in each slab's middle, and followed to the interface along any field there.", "check_against_measurements": {"summary": "The barriers were compared with published measurements on 249 pairs, whatever face was measured and with a pair's two barriers related by its measured gap, and were 0.45 eV off for electrons and 0.53 for holes (root mean square), with the largest misses on wide gaps. Their differences between two substrates under one metal beat predicting none, though for electrons only narrowly without the gaps of over 5 eV, but those between two metals on one substrate didn't: they were 0.44 eV off against 0.38, though 70% of those measured at 0.2 eV or more had the right sign. The works were compared with those of 62 pairs, mostly from liquid drops on ceramics or glass and then raised by 28% (the median by which the solid metals' calculated surface energies exceed their liquids' measured surface tensions), and were 0.76 J/m² too high on average, most of all on nitrides, SiC and diamond, and their differences were worse than predicting none (1.04 against 0.54 J/m²). The dipole is unchecked. Where two metals' barriers were calculated to differ by 0.65 eV or more, the measured difference was typically a third of that, so a ranking of metals is the calculation's, and may not hold in real contacts. The 25 electron barriers that were calculated at 0.6 eV or less, with 1.5 eV or more for holes, were 0.5 eV too low on average. About a fifth of the library was added after this comparison: most of its magnets, ordered alloys and semimetals, every crystal of over 24 atoms, and those with Pr, Nd or a noble gas. Eleven electron barriers with those metals, seven of them Cr's, were then 0.77 eV off, or 0.43 without Cr on BN, which was 2.2 eV too low. Three more were stopped unfinished.", "properties": {"electron barrier": {"bar": "missed, with an error in a change of substrate of 0.63 eV, against a bar of 0.40 and 1.31 for predicting no change", "least_change_taken_as_resolved": "0.65 eV"}, "hole barrier": {"bar": "missed, with an error in a change of substrate of 0.80 eV, against a bar of 0.40 and 1.71 for predicting no change", "least_change_taken_as_resolved": "0.8 eV"}}, "failed": {"a barrier's change between two metals on one substrate": "an error of 0.44 eV, against a bar of 0.40 and 0.38 for predicting no change", "work of separation": "an error in a change of 1.04 J/m², against a bar of 0.45 and 0.54 for predicting no change"}}, "known_limit": "Against measurements of liquid metals on crystals with a gap, this method's works of separation did worse than predicting no change. They are those of ideal, clean faces, and can be many times the measured ones, above all on diamond, SiC and nitrides.", "warnings": ["Nothing tests how far the two crystals would react in time, or whether this interface could be grown. Other faces, endings or oxygen contents can give very different values."], "caution": "Some of these results are doubtful; see the notes after them.", "substrate": {"formula": "BaHfN2", "space_group": "P4/nmm", "lattice_lengths_A": [4.123, 4.123, 8.356], "face": "(001)", "cells_in_the_ending": 1, "outer_planes_before_relaxing": "BaN, Hf at 2.2 Å, N₂ at 2.9 Å", "on_the_relaxed_bare_face": "each element's outermost atom lies at a depth of 0.0 Å for Ba, 0.3 Å for N and 2.2 Å for Hf", "hse06_gap_eV": 2.14, "r2scan_rvv10_gap_without_spin_orbit_coupling_eV": 1.6, "spin_orbit_coupling_included": true, "bare_ionisation_energy_eV": 2.51, "bare_electron_affinity_eV": 0.37}, "film": {"formula": "VB", "space_group": "Cmcm", "lattice_lengths_A": [3.031, 7.999, 2.955], "face": "(010)", "cells_in_the_ending": 1, "outer_planes_before_relaxing": "V, B at 0.7 Å, B at 1.7 Å, V at 2.4 Å", "on_the_relaxed_bare_face": "each element's outermost atom lies at a depth of 0.0 Å for V and 0.7 Å for B", "note": "The lattice lengths are the unstrained crystal's, and the bare levels the strained film's.", "bare_work_function_eV": 4.27}, "fit": "2 cells of VB(010) on 1 of BaHfN₂(001), with [10-1] along [100], in 17.0 Å² and 48 atoms; the film is strained by −1.4% and −3.8% in the plane and +0.9% along its normal", "values": {"electron_barrier_eV": -0.04, "hole_barrier_eV": 2.18, "work_of_separation_J_per_m2": 1.96, "shortest_distance_across_A": 1.97, "interface_dipole_eV": 3.94}, "standard_errors": {"electron_barrier_eV": 0.2, "hole_barrier_eV": 0.2, "interface_dipole_eV": 0.2}, "definitions": {"electron_barrier_eV": "The substrate's conduction edge less the Fermi level.", "hole_barrier_eV": "The Fermi level less the substrate's valence edge.", "work_of_separation_J_per_m2": "The energy to part the interface into two relaxed slabs, with the film still strained.", "shortest_distance_across_A": "The shortest distance between an atom of the substrate and one of the film.", "interface_dipole_eV": "How far joining raises the film's levels against the substrate's, from where a common vacuum level puts them.", "standard_errors": "Rough allowances for tied endings, a field in a slab, charge in r²SCAN's bands or a semimetal's gap on the k-mesh. They aren't statistical, and leave out the method's own error."}, "search": ["the learned potential PET-MAD, with D3's dispersion, relaxed 32 placings of 2 pairs of endings, and has a work of separation of 2.23 J/m² for this one", "BaHfN₂ ends, before relaxing and in one cell of its face, in BaN, Hf at 2.2 Å, N₂ at 2.9 Å", "VB ends, before relaxing and in one cell of its face, in V, B at 0.7 Å, B at 1.7 Å, V at 2.4 Å"], "other_endings": ["in the same DFT with VB ending in B, V at 0.7 Å, V at 2.3 Å, B at 3.0 Å, which ranks 1.30 J/m² behind: electron barrier 1.79 eV, hole barrier 0.35 eV, dipole +3.17 eV and work of separation 0.95 J/m², with a bare work function of 5.34 eV for VB and V–Ba nearest across (its joined cell's furthest atom, of Ba, moved 0.23 Å; less sure, for charge in r²SCAN's own bands)"], "bonding": "shortest distance across 1.97 Å (V–N, the film's atom first); contacts within 1.17 times their covalent radii and 0.7 Å of both atoms' shortest: V–N 5.9 per nm² at 1.97 Å, V–Ba 5.9 per nm² at 2.42 Å", "structure": {"cell_A": [[4.123, 0.0, 0.0], [0.0, 4.123, 0.0], [0.0, 0.0, 50.4]], "symbols": "Ba N Hf N N Hf N Ba Ba N Hf N N Hf N Ba Ba N Hf N N Hf N Ba V B B V V B B V V B B V V B B V V B B V V B B V", "substrate_atoms": 24, "positions_from_the_learned_potential_A": [[0.0, 2.06, 7.68], [2.05, 4.12, 8.03], [2.06, 4.12, 9.99], [0.0, 4.12, 10.71], [2.06, 2.06, 10.72], [0.0, 2.06, 11.42], [0.0, 2.06, 13.4], [2.06, 0.0, 13.62], [0.0, 2.06, 16.15], [2.06, 0.0, 16.37], [2.06, 0.0, 18.35], [0.0, 0.0, 19.06], [2.06, 2.06, 19.06], [0.0, 2.06, 19.78], [0.0, 2.06, 21.76], [2.06, 0.0, 21.98], [0.0, 2.06, 24.51], [2.06, 0.0, 24.73], [2.06, 0.0, 26.7], [0.0, 0.0, 27.47], [2.06, 2.06, 27.48], [0.0, 2.07, 28.16], [0.0, 2.06, 30.2], [2.06, 4.12, 30.09], [3.09, 1.04, 42.72], [1.03, 1.04, 42.09], [0.0, 0.01, 41.1], [2.06, 0.01, 40.39], [0.0, 0.01, 38.76], [0.0, 2.07, 38.07], [3.09, 1.04, 37.07], [1.04, 1.04, 36.38], [3.09, 1.03, 34.74], [1.0, 1.07, 34.03], [0.0, 0.01, 33.02], [2.06, 0.01, 32.55], [1.03, 3.1, 42.72], [3.1, 3.1, 42.09], [2.06, 2.07, 41.1], [0.0, 2.07, 40.39], [2.06, 2.07, 38.76], [2.06, 0.01, 38.07], [1.03, 3.1, 37.07], [3.09, 3.1, 36.38], [1.04, 3.11, 34.74], [3.13, 3.06, 34.03], [2.07, 2.07, 33.02], [0.0, 2.07, 32.15]], "relaxed_positions_A": [[0.0, 2.06, 7.68], [2.05, 4.12, 8.03], [2.06, 4.12, 9.99], [0.0, 4.12, 10.71], [2.06, 2.06, 10.72], [0.0, 2.06, 11.42], [0.0, 2.06, 13.4], [2.06, 0.0, 13.62], [0.0, 2.06, 16.15], [2.06, 0.0, 16.37], [2.06, 0.0, 18.35], [0.0, 0.0, 19.06], [2.06, 2.06, 19.06], [0.0, 2.06, 19.78], [0.0, 2.06, 21.76], [2.06, 0.0, 21.98], [0.0, 2.06, 24.51], [2.06, 0.0, 24.73], [2.06, 0.0, 26.69], [0.0, 0.0, 27.43], [2.06, 2.06, 27.43], [0.0, 2.06, 28.17], [0.0, 2.06, 30.19], [2.06, 4.12, 30.12], [3.09, 1.03, 42.75], [1.03, 1.03, 42.12], [0.0, 0.0, 41.13], [2.06, 0.0, 40.41], [0.0, 0.01, 38.79], [0.0, 2.07, 38.09], [3.09, 1.04, 37.1], [1.03, 1.03, 36.4], [3.09, 1.03, 34.75], [1.01, 1.06, 34.04], [0.0, 0.01, 33.03], [2.06, 0.01, 32.54], [1.03, 3.1, 42.75], [3.1, 3.09, 42.12], [2.06, 2.06, 41.13], [0.0, 2.07, 40.41], [2.06, 2.07, 38.79], [2.06, 0.01, 38.09], [1.03, 3.1, 37.1], [3.09, 3.1, 36.4], [1.04, 3.1, 34.75], [3.12, 3.07, 34.04], [2.06, 2.07, 33.03], [0.0, 2.07, 32.16]], "largest_force_eV_per_A": 0.039}, "notes_on_the_results": {"warnings": ["The Fermi level has reached r²SCAN's own conduction band, whose carriers hold it back, so the barriers are less sure. The edges are read just behind the relaxed atoms.", "A negative barrier's size isn't reliable, since the edges were corrected after the charge had settled, and the k-mesh misses the band's extremum. It means that there is little or no barrier, and that the other is about the gap."]}, "run_times": ["structure search with the learned potential PET-MAD and D3 (48 atoms): 93 s on 16 vCPUs (AMD EPYC).", "r²SCAN+rVV10 potentials and edges of a bulk crystal in our DFT code (8 atoms): 6 s on 16 vCPUs (AMD EPYC).", "HSE06 band edges of a bulk crystal in our DFT code (8 atoms): 8 s on 16 vCPUs (Intel Xeon).", "r²SCAN+rVV10 relaxation of a slab in our DFT code (48 atoms): 301 s on 16 vCPUs (Intel Xeon).", "r²SCAN+rVV10 single point of a slab in our DFT code (48 atoms): 476 s on 16 vCPUs (Intel Xeon).", "r²SCAN+rVV10 relaxation of a slab in our DFT code, 4 runs (24 to 48 atoms): 41 to 97 s each on 16 vCPUs (Intel Xeon).", "r²SCAN+rVV10 single point of a slab in our DFT code, 4 runs (24 to 48 atoms): 24 to 78 s each on 16 vCPUs (Intel Xeon)."]}